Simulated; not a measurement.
{"property": "migration barrier, by several methods", "host": "InGaAs2", "host_structure": "ordered zinc-blende", "defect": "interstitial C", "charge": 2, "unpaired_electrons": 0, "definition": "The highest point of the lowest path that was found on which the guest can travel without end in at least one direction, counted from the defect's lowest form (a form is a relaxed local minimum), at a fixed charge and spin. As for diffusion in equilibrium, the path needn't pass through that form, though a guest that starts there has to get out of it first. The guest may take a host atom's site while that atom stays beside it (within 3.3 Å for the lowest form, unless the path has a lower one, and about 4.7 Å on the way, or 0.3 Å more in the larger cell). It leaves out the energy to form the defect, and any trapping at others. That path is r²SCAN's, for travel within the (0 0 1) plane. A rough first look in r²SCAN tried the charges +4, +2, 0 and −2, and set aside +4, for which it had no lowest form that held its carriers. This one was taken as the lowest of the rest over part of the gap. It needn't be the stable one at a given Fermi level.", "in_every_method": "The structures are r²SCAN's, in fixed supercells on the host's r²SCAN lattice, and the other methods' values are at those. A method shares the doubts of those that it builds on. There is no zero-point, thermal or spin–orbit term, and the two functionals have no added dispersion term. The values are for supercells with no spin polarisation, and a state with opposite moments on two parts of the defect can be lower. A charged cell has a uniform background, and no correction, which would nearly cancel in a barrier.", "check_against_measurements": "The measured barriers were of guests and vacancies, mostly in silicon, all under 2.1 eV, and none of a halogen. RPA+ and CCSD(T) came no nearer than r²SCAN. The search can miss a lower form or path, which no later method would mend, and a measured barrier can include trapping or be along a harder direction.", "methods": [{"method": "r²SCAN", "program": "dft", "how": "Plane-wave PAW DFT, on the host's r²SCAN lattice, with the supercell fixed and all atoms free. Forms were relaxed from many starts and joined by climbing-image elastic bands, in r²SCAN at 420 eV, in 64 sites with 2×2×2 k-points. The search then went on from its low forms and hops in 144 sites with one mean-value k-point. In all it took 117 relaxations and 89 bands in r²SCAN. r²SCAN's barrier is from single points on the deciding structures, at 520 eV with 2×2×2 k-points. Those runs were made earlier, and aren't among the times below.", "known_error": "It missed 20 measured barriers in covalent semiconductors by 0.11 eV on average (at worst 0.75 too low).", "barrier_eV": 0.94}, {"method": "HSE06", "program": "dft", "how": "r²SCAN's value, plus the change from r²SCAN to HSE06 in self-consistent single points, in 64 sites at 520 eV with 2×2×2 k-points.", "known_error": "It missed 20 measured barriers in covalent semiconductors by 0.14 eV on average (at worst 0.76 too low).", "barrier_eV": 1.05}, {"method": "RPA+ on r²SCAN's orbitals", "program": "dft", "how": "r²SCAN's value, plus the change from r²SCAN to exact exchange with random-phase correlation and a local short-range correction, evaluated once on r²SCAN's orbitals. That is for the whole cell of 64 sites at 500 eV, without the cores' correlation, at the one k-point (½, ½, 0).", "known_error": "It missed 19 measured barriers in covalent semiconductors by 0.11 eV on average (at worst 0.78 too low). Another k-point moved its change by up to 0.24 eV in a test with a small gap, and by 0.03 or less in four others.", "barrier_eV": 0.9, "each_run_with_its_scf": ["40.8 minutes on 32 vCPUs, with 27 GiB", "36.7 minutes on 32 vCPUs, with 27 GiB"]}, {"method": "RPA+ on HSE06's orbitals", "program": "dft", "how": "HSE06's value, plus the change from HSE06 to exact exchange with random-phase correlation and a local short-range correction, evaluated once on HSE06's orbitals. That is for the whole cell of 64 sites at 500 eV, without the cores' correlation, at the one k-point (½, ½, 0).", "known_error": "It missed 20 measured barriers in covalent semiconductors by 0.11 eV on average (at worst 0.77 too low). Other k-points moved its change by up to 0.05 eV in five hops in Si and Ge.", "doubts": ["Some of these results are doubtful; see the notes after them."], "barrier_eV": 0.89, "each_run_with_its_scf": ["55.4 minutes on 60 vCPUs, with 48 GiB", "64.0 minutes on 60 vCPUs, with 48 GiB"], "notes_on_the_results": {"doubts": ["The program warned of gap_may_close, as given below."]}}, {"method": "CCSD(T) embedded in RPA+", "program": "dft", "how": "The value in RPA+ on HSE06's orbitals, plus the change when coupled cluster with singles, doubles and perturbative triples replaces it for 58 electrons on and around 1 C, 2 As and 2 Ga, in the same cell and at the same k-point. It keeps about 8 to 11 virtual natural orbitals for each occupied one, with an MP2 correction for more. The rest of the crystal stays in RPA+.", "known_error": "It missed 20 measured barriers in covalent semiconductors by 0.11 eV on average (at worst 0.73 too low). A larger region or more virtual orbitals moved it by up to 0.03 eV in five simple closed-shell hops.", "doubts": ["Some of these results are doubtful; see the notes after them."], "barrier_eV": 0.95, "each_run_with_its_scf_and_rpa": ["114.3 minutes on 60 vCPUs, with 52 GiB", "110.1 minutes on 60 vCPUs, with 52 GiB"], "notes_on_the_results": {"doubts": ["The region's orbitals weren't clearly set apart from the rest in both structures, so the two regions may not be alike.", "The program warned of gap_may_close, as given below."]}}], "warnings_in_those_runs": {"gap_may_close": "In an SCF for embedding: The band gap may be spurious or overestimated because this calculation uses exact exchange with too few k-points.", "correlation_precision": "With these settings, the correlated method runs partly below double precision."}, "structures": {"about": "r²SCAN's places in the smaller cell, in Å, of the atoms near the change, at the minimum and then at the saddle, where like atoms are paired by nearness. The saddle needn't lie beside the minimum, so the arrows needn't show a single hop, and an atom's periodic image may be nearer to the guest than the place that is shown. A star marks CCSD(T)'s region.", "unit_cell_ang": [[4.153, 0.0, 0.0], [0.0, 4.153, 0.0], [0.0, 0.0, 5.924]], "supercell_ang": [[0.0, 0.0, 11.847], [8.305, 8.305, 5.924], [-8.305, 8.305, -5.924]], "atoms": ["C* 0.00 0.00 0.00 → -0.45 0.26 0.59", "As* -0.42 1.40 1.19 → -0.58 1.79 1.46", "As* 1.40 -0.43 -1.19 → 1.21 -0.60 -1.18", "Ga* -1.35 -1.36 -0.01 → -1.07 -1.39 -0.10", "Ga* -0.67 3.58 -0.12 → -0.67 3.76 -0.19", "In 1.53 1.37 3.07 → 1.61 1.35 3.14", "In -2.68 1.23 2.79 → -2.85 1.33 3.00"]}, "run_times": ["r²SCAN single point, in the DFT code, 2 runs (65 atoms): 43 s each on 16 vCPUs (AMD EPYC).", "HSE06 single point, in the DFT code, 2 runs (65 atoms): 264 to 339 s each on 16 vCPUs (AMD EPYC).", "RPA+ single point on r²SCAN's orbitals, in the DFT code, 2 runs (65 atoms): 2,203 to 2,452 s each on 32 vCPUs (AMD EPYC).", "RPA+ single point on HSE06's orbitals, in the DFT code, with no result, 2 runs (65 atoms): 1,194 to 1,253 s each on 32 vCPUs (AMD EPYC).", "RPA+ single point on HSE06's orbitals, in the DFT code, 2 runs (65 atoms): 3,326 to 3,844 s each on 60 vCPUs (Intel Xeon).", "CCSD(T) within RPA+ single point on HSE06's orbitals, in the DFT code, with no result, 2 runs (65 atoms): 999 to 1,111 s each on 32 vCPUs (AMD EPYC).", "CCSD(T) within RPA+ single point on HSE06's orbitals, in the DFT code, 2 runs (65 atoms): 6,610 to 6,862 s each on 60 vCPUs (Intel Xeon)."]}